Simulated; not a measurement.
{"formula": "Cm2ReO5", "space_group": "I4/m", "property": "magnetic ground state among collinear orders", "method": {"name": "r²SCAN", "program": "dft", "known_error": "On compounds of Ce, Yb and the actinides in our tests, it told rightly whether a magnet has a net moment or is an antiferromagnet in 29 of 41, and gave moments to 30 of 43 that have no magnetic order."}, "notes": ["The moments are spins alone, and a site's is that within a sphere whose radius is about 0.4 of its atom's shortest bond.", "The values with spin–orbit coupling rest on a further run, with no atom moved and the spins started along c. All the others leave it out.", "Nearly all the compounds of Cm from which the hull is built are copies of like elements' compounds, so a missing competing phase is likelier than usual.", "The gap in r²SCAN is typically 20 to 30% too narrow, by our tests.", "With spin–orbit coupling a gap in r²SCAN is usually too narrow, so it needn't be nearer the real one than the gap without."], "caution": "Some of these results are doubtful; see the notes after them.", "values": {"magnetic_order": "antiferromagnetic", "kind_of_order_is_decided_in_this_method": true, "net_moment_μB_per_formula_unit": 0.0, "site_moments_μB": {"Cm": [6.4, -6.4]}, "with_spin_orbit": {"sizes_of_spin_moments_μB": {"Cm": 6.22}}, "without_it_on_the_same_k_points": {"sizes_of_spin_moments_μB": {"Cm": 6.4}}, "list_of_orders": [{"order": "the ground state's order (spins opposed in all of the Cm–Cm pairs at 3.66 Å, half at 3.92 Å, all at 4.07 Å and half at 4.19 Å)", "energy_meV_per_magnetic_atom": -13.0}, {"order": "spins opposed in all of the Cm–Cm pairs at 3.66 Å, half at 3.92 Å, half at 4.07 Å and half at 4.19 Å", "energy_meV_per_magnetic_atom": -11.4}, {"order": "spins opposed in all of the Cm–Cm pairs at 3.66 Å, half at 3.92 Å, half at 4.07 Å and all at 4.19 Å", "energy_meV_per_magnetic_atom": -11.3}, {"order": "spins opposed in none of the Cm–Cm pairs at 3.66 Å, all at 3.92 Å, all at 4.07 Å and none at 4.19 Å", "energy_meV_per_magnetic_atom": -11.2}, {"order": "parallel spins", "energy_meV_per_magnetic_atom": 0}]}, "structure": {"cell": {"a": 8.783, "c": 5.874}, "sites": [["Cm", "8h", 0.1059, 0.3204, 0], ["Re", "4e", 0, 0, 0.3101], ["O", "4d", 0, 0.5, 0.25], ["O", "16i", 0.096, 0.809, 0.2423]], "relaxed_in": "r²SCAN", "starting_structure": "a guess, made by putting other elements into another crystal's structure, with its cell estimated from like compounds, by learned potentials and a fit to DFT's volumes"}, "ground_state": {"method": "r²SCAN", "program": "dft", "energy_above_hull_meV_per_atom": 7}, "notes_on_the_results": {"notes": ["By their coarse meshes of k-points, the list's energies can be several meV off.", "The crystal lies 7 meV per atom above another structure of this formula, one built by analogy with a form of Sm₂ReO₅, in space group P4/n.", "Spins are opposed in all of the Cm–Cm pairs at 3.66 Å and in half at 3.92 Å. The spins form alternating (101) layers, 1.0 to 1.8 Å apart.", "This is the lowest state found from 11 collinear starts. The list's distances and energies, per Cm, are from rougher runs with fewer k-points, on the structure relaxed from parallel spins. With the full k-points, and relaxed only where that promised a gain, this state lies 13.0 meV per Cm below parallel spins. Relaxing this order promised next to no gain, so its structure is the one to which the parallel start relaxed. The list leaves out further states, from −10.6 up."]}}